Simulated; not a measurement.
{"series": "Adsorption of the fluoromethanes on fluorinated monoclinic HfO₂(001), with 7.6 bridging F per nm²", "what_changes": "the number of F", "about": "These values are gathered from the members' own records, and the series may have further members that aren't given here. A pair of members is compared in the methods that have both. The methods disagree on it if two put it in opposite orders, each by more than any stated margin, and it's otherwise too close to tell if one is within that margin. Signs are counted likewise. A percentage is null where the mean size is within the margin. Agreement between methods doesn't show that they're right.", "quantities": [{"quantity": "adsorption energy, in eV", "methods_and_checks": ["Plane-wave PAW DFT, with one adsorbate in a periodic slab's cell. A learned potential proposed the poses, r²SCAN+rVV10 relaxed the best, and the other functionals took its lowest structure, which they relaxed again on metals and left as it was elsewhere, so another form may be lower in them. Each value is for the lowest structure found in which the adsorbate stays whole, counted from the clean slab and the free adsorbate, and is negative for binding. A member that reacted in every start, or in effect in its lowest structure, is missing. Reactions weren't searched for and no barrier was calculated, so a member with no remark on a lower product may be only metastable too. Members can also differ in their cell, as each one's coverage shows, and unlike surfaces in their slab's thickness and in how fully they're ended."], "members": [{"member": "CH4", "note": "0.9 per nm²; C partly bonded to the surface's Hf at 3.07 Å; counted from a metastable form of the clean slab; its class is unchecked against measurements", "r²SCAN+rVV10": -0.29, "rev-vdW-DF2": -0.19, "RPBE-D3": -0.19, "HSE06-D3": -0.27, "ωB97M-V": -0.3}, {"member": "CHF3", "note": "0.9 per nm²; F bonded to the surface's Hf at 2.39 Å; counted from a metastable form of the clean slab; its class is unchecked against measurements", "r²SCAN+rVV10": -0.64, "rev-vdW-DF2": -0.45, "RPBE-D3": -0.33, "HSE06-D3": -0.49, "ωB97M-V": -0.63}, {"member": "CF4", "note": "0.9 per nm²; F bonded to the surface's Hf at 2.55 Å; counted from a metastable form of the clean slab; its class is unchecked against measurements", "r²SCAN+rVV10": -0.42, "rev-vdW-DF2": -0.24, "RPBE-D3": -0.09, "HSE06-D3": -0.26, "ωB97M-V": -0.39}], "agreement": {"margin": 0.05, "all methods": {"on_each_member's_sign": {"agree": 3, "disagree": 0}, "on_each_pair's_order": {"agree": 2, "disagree": 1}}, "rev-vdW-DF2 against r²SCAN+rVV10": {"on_each_member's_sign": {"agree": 3, "disagree": 0}, "on_each_pair's_order": {"agree": 2, "disagree": 0, "too_close_to_tell": 1}, "mean_difference": 0.157, "mean_absolute_difference_as_percent_of_the_mean_size": 34.8, "mean_absolute_difference_in_changes_between_members_as_percent_of_their_mean_size": 25.7}, "RPBE-D3 against r²SCAN+rVV10": {"on_each_member's_sign": {"agree": 3, "disagree": 0}, "on_each_pair's_order": {"agree": 2, "disagree": 1}, "mean_difference": 0.247, "mean_absolute_difference_as_percent_of_the_mean_size": 54.8, "mean_absolute_difference_in_changes_between_members_as_percent_of_their_mean_size": 65.7}, "HSE06-D3 against r²SCAN+rVV10": {"on_each_member's_sign": {"agree": 3, "disagree": 0}, "on_each_pair's_order": {"agree": 2, "disagree": 0, "too_close_to_tell": 1}, "mean_difference": 0.11, "mean_absolute_difference_as_percent_of_the_mean_size": 24.4, "mean_absolute_difference_in_changes_between_members_as_percent_of_their_mean_size": 40.0}, "ωB97M-V against r²SCAN+rVV10": {"on_each_member's_sign": {"agree": 3, "disagree": 0}, "on_each_pair's_order": {"agree": 3, "disagree": 0}, "mean_difference": 0.01, "mean_absolute_difference_as_percent_of_the_mean_size": 3.7, "mean_absolute_difference_in_changes_between_members_as_percent_of_their_mean_size": 11.4}}}]}